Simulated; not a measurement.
{"formula": "Cm2SnI2", "space_group": "P-3m1", "property": "effective masses", "method": {"name": "r²SCAN+rVV10 without spin–orbit coupling or phonons, as the bare bands' conductivity masses, averaged over each edge's carriers at 300 K", "program": "The DFT code and BoltzTraP2 26.3.1", "known_error": "We have no test on magnets or on f bands, whose masses depend strongly on the functional."}, "notes": ["A carrier's mass is the harmonic mean over directions.", "The distance to the next band is the least at one k-point, among the states within 0.1 eV of the edge.", "The masses are averaged over magnetic domains.", "The moments are held in their order, which a real crystal may have lost at 300 K. Another order, even of nearly the same energy, can halve or double a heavy mass.", "In reality an actinide's 5f bands are much changed by spin–orbit coupling and by correlation, which are left out, so the figures for any edge that is made of them are only a rough guide.", "The remaining notes are on the crystal's structure and ground state.", "Nearly all the compounds of Cm from which the hull is built are copies of like elements' compounds, so a missing competing phase is likelier than usual.", "r²SCAN+rVV10 can choose the wrong magnetic order, or give one to a crystal that really has none."], "caution": "The crystal's structure or ground state is in some doubt; see the notes after the results.", "values": {"electron_mass_mₑ": 0.36, "electron_masses_by_direction_mₑ": {"in the ab plane": 0.27, "along c": 1.1}, "electron_density_of_states_mass_mₑ": 0.82, "effective_density_of_conduction_states_at_300_K_per_cm3": 1.8e+19, "distance_to_the_next_conduction_band_of_its_spin_eV": 0.0, "hole_mass_mₑ": 1.2, "hole_masses_by_direction_mₑ": {"in the ab plane": 0.8, "along c": 14}, "hole_density_of_states_mass_mₑ": 1.8, "effective_density_of_valence_states_at_300_K_per_cm3": 6.1e+19, "distance_to_the_next_valence_band_of_its_spin_eV": 0.0}, "structure": {"cell": {"a": 4.455, "c": 10.741}, "sites": [["Cm", "2d", "1/3", "2/3", 0.1606], ["Sn", "1a", 0, 0, 0], ["I", "2d", "1/3", "2/3", 0.6582]], "relaxed_in": "r²SCAN+rVV10", "starting_structure": "a guess, made by putting other elements into another crystal's structure, with its cell estimated from like compounds, by learned potentials and a fit to DFT's volumes"}, "ground_state": {"method": "r²SCAN+rVV10", "program": "dft", "energy_above_hull_meV_per_atom": 5, "magnetic_order": "antiferromagnetic"}, "notes_on_the_results": {"notes": ["The magnetic cell is twice as large as the crystal's primitive cell. That folds the bands, so the next band can be the same one, brought from another wavevector.", "The remaining notes are on the crystal's structure and ground state.", "In r²SCAN+rVV10, a gap as narrow as this crystal's is often half the real one, or less."]}, "run_times": {"this_property": ["r²SCAN+rVV10 single point with band energies, 6 runs (10 atoms, 288 k-points, spin-polarised): from 89 s (bands at 46 k-points) to 4.1 min (bands at 320 k-points) on 16 vCPUs (Intel Xeon), summing to 16 min.", "BoltzTraP2, band interpolation and Boltzmann transport (10 atoms, 10 bands, 809 irreducible k-points): 27 s on 4 vCPUs (AMD EPYC).", "Together these used 4.3 vCPU-hours."]}}